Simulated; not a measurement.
{"material": "I4/mmm WSi₂(001) on Pa-3 MgSe₂(100)", "family": "metals on semiconductors and insulators", "design": {"substrate": "MgSe2", "film": "WSi2", "fit": 1}, "method": "One abrupt interface between two stoichiometric slabs in vacuum, at 0 K, with the film strained to the substrate. Indices are on the axes of each space group's standard setting. Each crystal was relaxed beforehand in r²SCAN+rVV10 in VASP. The learned potential PET-MAD ranked its faces and endings, and with D3 chose the arrangement, and but for magnetic metals and some other magnets set the film's thinning and inner displacements and each slab's far face, which DFT holds as they are. r²SCAN+rVV10 in our DFT code (PAW, 480 eV, dipole correction) relaxed up to 6 Å on each side of the interface, and the same atoms of each slab alone, for up to three pairs of endings. The values are those of the pair with the highest work of separation less the cost of its two cuts, which is the potential's less what the bare slabs gain in DFT. Band edges are those of the unstrained bulk crystals in HSE06, plus any spin–orbit shift from r²SCAN in VASP, lined up by the atoms' potentials in each slab's middle, and followed to the interface along any field there.", "check_against_measurements": {"summary": "The barriers were compared with published measurements on 249 pairs, whatever face was measured and with a pair's two barriers related by its measured gap, and were 0.45 eV off for electrons and 0.53 for holes (root mean square), with the largest misses on wide gaps. Their differences between two substrates under one metal beat predicting none, though for electrons only narrowly without the gaps of over 5 eV, but those between two metals on one substrate didn't: they were 0.44 eV off against 0.38, though 70% of those measured at 0.2 eV or more had the right sign. The works were compared with those of 62 pairs, mostly from liquid drops on ceramics or glass and then raised by 28% (the median by which the solid metals' calculated surface energies exceed their liquids' measured surface tensions), and were 0.76 J/m² too high on average, most of all on nitrides, SiC and diamond, and their differences were worse than predicting none (1.04 against 0.54 J/m²). The dipole is unchecked. Where two metals' barriers were calculated to differ by 0.65 eV or more, the measured difference was typically a third of that, so a ranking of metals is the calculation's, and may not hold in real contacts. The 25 electron barriers that were calculated at 0.6 eV or less, with 1.5 eV or more for holes, were 0.5 eV too low on average. About a fifth of the library was added after this comparison: most of its magnets, ordered alloys and semimetals, every crystal of over 24 atoms, and those with Pr, Nd or a noble gas. Eleven electron barriers with those metals, seven of them Cr's, were then 0.77 eV off, or 0.43 without Cr on BN, which was 2.2 eV too low. Three more were stopped unfinished.", "properties": {"electron barrier": {"bar": "missed, with an error in a change of substrate of 0.63 eV, against a bar of 0.40 and 1.31 for predicting no change", "least_change_taken_as_resolved": "0.65 eV"}, "hole barrier": {"bar": "missed, with an error in a change of substrate of 0.80 eV, against a bar of 0.40 and 1.71 for predicting no change", "least_change_taken_as_resolved": "0.8 eV"}}, "failed": {"a barrier's change between two metals on one substrate": "an error of 0.44 eV, against a bar of 0.40 and 0.38 for predicting no change", "work of separation": "an error in a change of 1.04 J/m², against a bar of 0.45 and 0.54 for predicting no change"}}, "known_limit": "Against measurements of liquid metals on crystals with a gap, this method's works of separation did worse than predicting no change. They are those of ideal, clean faces, and can be many times the measured ones, above all on diamond, SiC and nitrides.", "warnings": ["Nothing tests how far the two crystals would react in time, or whether this interface could be grown. Other faces, endings or oxygen contents can give very different values."], "substrate": {"formula": "MgSe2", "space_group": "Pa-3", "lattice_lengths_A": [6.441, 6.441, 6.441], "face": "(100)", "cells_in_the_ending": 1, "outer_planes_before_relaxing": "Se₂, Mg₂ at 0.7 Å, Se₂ at 1.4 Å", "on_the_relaxed_bare_face": "each element's outermost atom lies at a depth of 0.0 Å for Se and 0.9 Å for Mg", "hse06_gap_eV": 2.67, "r2scan_rvv10_gap_without_spin_orbit_coupling_eV": 2.09, "spin_orbit_coupling_included": true, "bare_ionisation_energy_eV": 5.95, "bare_electron_affinity_eV": 3.29}, "film": {"formula": "WSi2", "space_group": "I4/mmm", "lattice_lengths_A": [3.204, 3.204, 7.795], "face": "(001)", "cells_in_the_ending": 1, "outer_planes_before_relaxing": "Si, W at 1.3 Å, Si at 2.6 Å", "on_the_relaxed_bare_face": "each element's outermost atom lies at a depth of 0.0 Å for Si and 1.2 Å for W", "note": "The lattice lengths are the unstrained crystal's, and the bare levels the strained film's.", "bare_work_function_eV": 4.61}, "fit": "4 cells of WSi₂(001) on 1 of MgSe₂(100), with [010] along [010], in 41.5 Å² and 72 atoms; the film is strained by +0.5% and +0.5% in the plane and +0.0% along its normal", "values": {"electron_barrier_eV": 1.24, "hole_barrier_eV": 1.43, "work_of_separation_J_per_m2": 1.14, "shortest_distance_across_A": 2.4, "interface_dipole_eV": 0.08}, "standard_errors": {}, "definitions": {"electron_barrier_eV": "The substrate's conduction edge less the Fermi level.", "hole_barrier_eV": "The Fermi level less the substrate's valence edge.", "work_of_separation_J_per_m2": "The energy to part the interface into two relaxed slabs, with the film still strained.", "shortest_distance_across_A": "The shortest distance between an atom of the substrate and one of the film.", "interface_dipole_eV": "How far joining raises the film's levels against the substrate's, from where a common vacuum level puts them."}, "search": ["the learned potential PET-MAD, with D3's dispersion, relaxed 32 placings, and has a work of separation of 1.29 J/m² for this one", "MgSe₂ ends, before relaxing and in one cell of its face, in Se₂, Mg₂ at 0.7 Å, Se₂ at 1.4 Å", "WSi₂ ends, before relaxing and in one cell of its face, in Si, W at 1.3 Å, Si at 2.6 Å"], "other_endings": [], "bonding": "shortest distance across 2.40 Å (Si–Se, the film's atom first); contacts within 1.17 times their covalent radii and 0.7 Å of both atoms' shortest: Si–Se 4.8 per nm² at 2.40 Å, Si–Mg 4.8 per nm² at 2.70 Å", "structure": {"cell_A": [[6.441, 0.0, 0.0], [0.0, 6.441, 0.0], [0.0, 0.0, 43.2]], "symbols": "Se Se Mg Mg Se Se Se Se Mg Mg Se Se Se Se Mg Mg Se Se Se Se Mg Mg Se Se Se Se Mg Mg Se Se Se Se Mg Mg Se Se Si W Si Si W Si Si W Si Si W Si Si W Si Si W Si Si W Si Si W Si Si W Si Si W Si Si W Si Si W Si", "substrate_atoms": 36, "positions_from_the_learned_potential_A": [[3.93, 4.03, 6.62], [5.73, 0.81, 6.63], [6.32, 3.25, 7.56], [3.34, 0.03, 7.56], [2.53, 2.61, 7.95], [0.69, 5.83, 7.95], [3.93, 5.73, 9.98], [5.73, 2.51, 9.98], [0.03, 6.42, 10.58], [3.18, 3.2, 10.57], [2.53, 0.69, 11.3], [0.69, 3.91, 11.3], [3.91, 3.91, 13.15], [5.76, 0.69, 13.15], [0.0, 3.22, 13.83], [3.22, 0.0, 13.83], [2.53, 2.53, 14.52], [0.69, 5.76, 14.52], [3.91, 5.76, 16.37], [5.76, 2.53, 16.37], [0.0, 0.0, 17.06], [3.22, 3.22, 17.06], [2.53, 0.69, 17.74], [0.69, 3.91, 17.74], [3.9, 3.9, 19.59], [5.76, 0.68, 19.59], [6.44, 3.23, 20.23], [3.22, 0.01, 20.23], [2.52, 2.54, 20.97], [0.7, 5.76, 20.97], [3.97, 5.71, 22.74], [5.69, 2.49, 22.73], [6.42, 0.04, 23.5], [3.24, 3.26, 23.5], [2.61, 0.68, 24.1], [0.61, 3.9, 24.1], [6.44, 0.37, 36.58], [4.83, 1.99, 35.31], [6.44, 0.37, 34.06], [4.83, 1.99, 32.76], [6.44, 0.38, 31.47], [4.83, 1.99, 30.18], [6.43, 0.37, 28.85], [4.83, 1.99, 27.62], [6.41, 0.39, 26.24], [3.22, 0.37, 36.58], [1.61, 1.99, 35.31], [3.22, 0.37, 34.06], [1.61, 1.99, 32.76], [3.21, 0.38, 31.47], [1.61, 1.99, 30.18], [3.22, 0.38, 28.9], [1.61, 1.98, 27.63], [3.2, 0.37, 26.4], [6.44, 3.59, 36.58], [4.83, 5.21, 35.31], [6.44, 3.6, 34.06], [4.83, 5.21, 32.76], [6.44, 3.6, 31.47], [4.83, 5.21, 30.18], [6.44, 3.6, 28.9], [4.82, 5.21, 27.62], [0.01, 3.59, 26.4], [3.22, 3.59, 36.58], [1.61, 5.21, 35.31], [3.22, 3.6, 34.06], [1.61, 5.21, 32.76], [3.21, 3.6, 31.47], [1.61, 5.21, 30.18], [3.22, 3.59, 28.84], [1.6, 5.2, 27.64], [3.25, 3.61, 26.24]], "relaxed_positions_A": [[3.93, 4.03, 6.62], [5.73, 0.81, 6.63], [6.32, 3.25, 7.56], [3.34, 0.03, 7.56], [2.53, 2.61, 7.95], [0.69, 5.83, 7.95], [3.93, 5.73, 9.98], [5.73, 2.51, 9.98], [0.03, 6.42, 10.58], [3.18, 3.2, 10.57], [2.53, 0.69, 11.3], [0.69, 3.91, 11.3], [3.91, 3.91, 13.15], [5.76, 0.69, 13.15], [0.0, 3.22, 13.83], [3.22, 0.0, 13.83], [2.53, 2.53, 14.52], [0.69, 5.76, 14.52], [3.91, 5.76, 16.37], [5.76, 2.53, 16.37], [0.0, 0.0, 17.06], [3.22, 3.22, 17.06], [2.53, 0.69, 17.74], [0.69, 3.91, 17.74], [3.89, 3.9, 19.59], [5.77, 0.68, 19.59], [6.43, 3.22, 20.26], [3.22, 0.0, 20.26], [2.52, 2.54, 20.98], [0.7, 5.76, 20.98], [3.98, 5.71, 22.74], [5.68, 2.49, 22.74], [6.4, 0.04, 23.54], [3.26, 3.26, 23.54], [2.6, 0.68, 24.1], [0.62, 3.9, 24.1], [6.44, 0.37, 36.63], [4.83, 1.99, 35.37], [6.44, 0.37, 34.12], [4.83, 1.99, 32.81], [6.44, 0.38, 31.53], [4.83, 1.99, 30.21], [6.44, 0.38, 28.88], [4.82, 2.0, 27.65], [6.42, 0.38, 26.23], [3.22, 0.37, 36.63], [1.61, 1.99, 35.37], [3.22, 0.37, 34.12], [1.61, 1.99, 32.81], [3.22, 0.38, 31.53], [1.61, 1.99, 30.21], [3.23, 0.38, 28.95], [1.61, 1.98, 27.67], [3.17, 0.38, 26.42], [6.44, 3.59, 36.63], [4.83, 5.21, 35.37], [6.44, 3.6, 34.12], [4.83, 5.21, 32.81], [6.44, 3.6, 31.53], [4.83, 5.21, 30.21], [6.43, 3.6, 28.95], [4.83, 5.22, 27.65], [0.05, 3.6, 26.42], [3.22, 3.59, 36.63], [1.61, 5.21, 35.37], [3.22, 3.6, 34.12], [1.61, 5.21, 32.81], [3.22, 3.6, 31.53], [1.61, 5.21, 30.21], [3.22, 3.6, 28.88], [1.61, 5.2, 27.67], [3.24, 3.61, 26.22]], "largest_force_eV_per_A": 0.052}, "run_times": ["structure search with the learned potential PET-MAD and D3 (72 atoms): 129 s on 16 vCPUs (AMD EPYC).", "r²SCAN+rVV10 potentials and edges of a bulk crystal in our DFT code (12 atoms): 12 s on 16 vCPUs (Intel Xeon).", "HSE06 band edges of a bulk crystal in our DFT code (12 atoms): 14 s on 16 vCPUs (AMD EPYC).", "r²SCAN+rVV10 relaxation of a slab in our DFT code, 3 runs (36 to 72 atoms): 117 to 392 s each on 16 vCPUs (Intel Xeon).", "r²SCAN+rVV10 single point of a slab in our DFT code, 3 runs (36 to 72 atoms): 39 to 202 s each on 16 vCPUs (AMD EPYC, Intel Xeon)."]}